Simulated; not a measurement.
{"series": "Adsorption of CoCp2 on β-Ga₂O₃(010)", "what_changes": "how the surface is ended", "about": "These values are gathered from the members' own records, and the series may have further members that aren't given here. A pair of members is compared in the methods that have both. The methods disagree on it if two put it in opposite orders, each by more than any stated margin, and it's otherwise too close to tell if one is within that margin. Signs are counted likewise. A percentage is null where the mean size is within the margin. Agreement between methods doesn't show that they're right.", "quantities": [{"quantity": "adsorption energy, in eV", "methods_and_checks": ["Plane-wave PAW DFT, with one adsorbate in a periodic slab's cell. A learned potential proposed the poses, r²SCAN+rVV10 relaxed the best, and the other functionals took its lowest structure, which they relaxed again on metals and left as it was elsewhere, so another form may be lower in them. Each value is for the lowest structure found in which the adsorbate stays whole, counted from the clean slab and the free adsorbate, and is negative for binding. A member that reacted in every start, or in effect in its lowest structure, is missing. Reactions weren't searched for and no barrier was calculated, so a member with no remark on a lower product may be only metastable too. Members can also differ in their cell, as each one's coverage shows, and unlike surfaces in their slab's thickness and in how fully they're ended."], "members": [{"member": "bare β-Ga₂O₃(010)", "note": "0.7 per nm²; C bonded to the surface's Ga at 2.12 Å; counted from a metastable form of the clean slab; the search also met a lower product of a reaction, at -2.35 eV in r²SCAN+rVV10; its class is unchecked against measurements", "r²SCAN+rVV10": -1.56, "rev-vdW-DF2": -1.38, "RPBE-D3": -1.32, "HSE06-D3": -1.44, "ωB97M-V": -1.36}, {"member": "fluorinated β-Ga₂O₃(010), with 2.9 terminal F and 8.7 bridging F per nm²", "note": "0.7 per nm²; C bonded to the surface's Ga at 2.05 Å, with 1 Ga–F bond of the slab opened; counted from a metastable form of the clean slab; its class is unchecked against measurements", "r²SCAN+rVV10": -1.99, "rev-vdW-DF2": -1.85, "RPBE-D3": -1.68, "HSE06-D3": -1.8, "ωB97M-V": -1.7}, {"member": "hydroxylated β-Ga₂O₃(010), with 5.8 terminal OH and 5.8 bridging OH per nm²", "note": "0.7 per nm²; C partly bonded to the surface's Ga at 2.65 Å; counted from a metastable form of the clean slab; its class is unchecked against measurements", "r²SCAN+rVV10": -0.99, "rev-vdW-DF2": -0.84, "RPBE-D3": -0.89, "HSE06-D3": -0.88, "ωB97M-V": -0.94}], "agreement": {"margin": 0.05, "all methods": {"on_each_member's_sign": {"agree": 3, "disagree": 0}, "on_each_pair's_order": {"agree": 3, "disagree": 0}}, "rev-vdW-DF2 against r²SCAN+rVV10": {"on_each_member's_sign": {"agree": 3, "disagree": 0}, "on_each_pair's_order": {"agree": 3, "disagree": 0}, "mean_difference": 0.157, "mean_absolute_difference_as_percent_of_the_mean_size": 10.4, "mean_absolute_difference_in_changes_between_members_as_percent_of_their_mean_size": 4.0}, "RPBE-D3 against r²SCAN+rVV10": {"on_each_member's_sign": {"agree": 3, "disagree": 0}, "on_each_pair's_order": {"agree": 3, "disagree": 0}, "mean_difference": 0.217, "mean_absolute_difference_as_percent_of_the_mean_size": 14.3, "mean_absolute_difference_in_changes_between_members_as_percent_of_their_mean_size": 21.0}, "HSE06-D3 against r²SCAN+rVV10": {"on_each_member's_sign": {"agree": 3, "disagree": 0}, "on_each_pair's_order": {"agree": 3, "disagree": 0}, "mean_difference": 0.14, "mean_absolute_difference_as_percent_of_the_mean_size": 9.3, "mean_absolute_difference_in_changes_between_members_as_percent_of_their_mean_size": 8.0}, "ωB97M-V against r²SCAN+rVV10": {"on_each_member's_sign": {"agree": 3, "disagree": 0}, "on_each_pair's_order": {"agree": 3, "disagree": 0}, "mean_difference": 0.18, "mean_absolute_difference_as_percent_of_the_mean_size": 11.9, "mean_absolute_difference_in_changes_between_members_as_percent_of_their_mean_size": 24.0}}}]}